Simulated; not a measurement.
{"series": "Ideal strengths of wurtzite CdS", "what_changes": "the load", "about": "These values are gathered from the members' own records, and the series may have further members that aren't given here. A pair of members is compared in the methods that have both. The methods disagree on it if two put it in opposite orders, each by more than any stated margin, and it's otherwise too close to tell if one is within that margin. Signs are counted likewise. A percentage is null where the mean size is within the margin. Agreement between methods doesn't show that they're right.", "quantities": [{"quantity": "the peak stress, in GPa", "methods_and_checks": [{"for": ["tension along [0 0 0 1]", "tension along [1 0 -1 0]", "tension along [2 -1 -1 0]"], "about": "The ideal strength is the first peak of the true stress against the engineering strain, along a path that keeps the cell's periodicity and the symmetry that the load leaves. It is an upper bound for a crystal with no defects, and real ones usually fail far below it. Each functional followed its own path in VASP 6.6.1 (a patched build), but any value of HSE06's is an estimate from a single point. On the cases calculated so far, the main method missed its check against published measurements, most of them taken from abstracts or at second hand: the limit in tension should be at least the strength of the best whiskers, nanowires and sheets, and was 2.4 times that at the median of 31 axes. But it was over 10% below in 5, mostly fcc metals along [1 1 0], whose measurements are themselves doubtful. Over all, the order was right in 84% of the pairs whose measurements differ by over 30%."}, {"for": ["shear on (0 0 0 1) along [1 -1 0 0]", "shear on (0 0 0 1) along [2 -1 -1 0]", "shear on (1 0 -1 0) along [-1 2 -1 0]"], "about": "The ideal strength is the first peak of the true stress against the engineering strain, along a path that keeps the cell's periodicity and the symmetry that the load leaves. It is an upper bound for a crystal with no defects, and real ones usually fail far below it. Each functional followed its own path in VASP 6.6.1 (a patched build), but any value of HSE06's is an estimate from a single point. On the cases calculated so far, the main method missed its check against published measurements, most of them taken from abstracts or at second hand: a crystal's lowest limit in shear differed from the stress at an indenter's first pop-in by 38% (1.9 GPa) at the median of 22 crystals, and was the higher in 12, and the order was right in 83% of the pairs whose measurements differ by over 30%."}], "members": [{"member": "tension along [0 0 0 1]", "r2SCAN": 10.7, "PBEsol": 11.0, "RPBE": 6.62, "HSE06": 10.0}, {"member": "tension along [1 0 -1 0]", "r2SCAN": 9.42, "PBEsol": 9.63, "RPBE": 6.41, "HSE06": 10.5}, {"member": "tension along [2 -1 -1 0]", "r2SCAN": 6.08, "PBEsol": 6.35, "RPBE": 6.51, "HSE06": 7.57}, {"member": "shear on (0 0 0 1) along [1 -1 0 0]", "r2SCAN": 2.73, "PBEsol": 2.71, "RPBE": 3.23, "HSE06": 3.33}, {"member": "shear on (0 0 0 1) along [2 -1 -1 0]", "r2SCAN": 2.71, "PBEsol": 2.76, "RPBE": 3.1, "HSE06": 3.24}, {"member": "shear on (1 0 -1 0) along [-1 2 -1 0]", "r2SCAN": 2.64, "PBEsol": 2.75, "RPBE": 3.11, "HSE06": 3.25}], "agreement": {"margin": 0.2, "all methods": {"on_each_member's_sign": {"agree": 6, "disagree": 0}, "on_each_pair's_order": {"agree": 9, "disagree": 1, "too_close_to_tell": 5}}, "PBEsol against r2SCAN": {"on_each_member's_sign": {"agree": 6, "disagree": 0}, "on_each_pair's_order": {"agree": 12, "disagree": 0, "too_close_to_tell": 3}, "mean_difference": 0.153, "mean_absolute_difference_as_percent_of_the_mean_size": 2.8, "mean_absolute_difference_in_changes_between_members_as_percent_of_their_mean_size": 3.7}, "RPBE against r2SCAN": {"on_each_member's_sign": {"agree": 6, "disagree": 0}, "on_each_pair's_order": {"agree": 10, "disagree": 0, "too_close_to_tell": 5}, "mean_difference": -0.883, "mean_absolute_difference_as_percent_of_the_mean_size": 25.9, "mean_absolute_difference_in_changes_between_members_as_percent_of_their_mean_size": 52.3}, "HSE06 against r2SCAN": {"on_each_member's_sign": {"agree": 6, "disagree": 0}, "on_each_pair's_order": {"agree": 11, "disagree": 1, "too_close_to_tell": 3}, "mean_difference": 0.602, "mean_absolute_difference_as_percent_of_the_mean_size": 14.6, "mean_absolute_difference_in_changes_between_members_as_percent_of_their_mean_size": 19.8}}}, {"quantity": "the strain at the peak, in per cent", "methods_and_checks": [{"for": ["tension along [0 0 0 1]", "tension along [1 0 -1 0]", "tension along [2 -1 -1 0]"], "about": "The ideal strength is the first peak of the true stress against the engineering strain, along a path that keeps the cell's periodicity and the symmetry that the load leaves. It is an upper bound for a crystal with no defects, and real ones usually fail far below it. Each functional followed its own path in VASP 6.6.1 (a patched build), but any value of HSE06's is an estimate from a single point. On the cases calculated so far, the main method missed its check against published measurements, most of them taken from abstracts or at second hand: the limit in tension should be at least the strength of the best whiskers, nanowires and sheets, and was 2.4 times that at the median of 31 axes. But it was over 10% below in 5, mostly fcc metals along [1 1 0], whose measurements are themselves doubtful. Over all, the order was right in 84% of the pairs whose measurements differ by over 30%."}, {"for": ["shear on (0 0 0 1) along [1 -1 0 0]", "shear on (0 0 0 1) along [2 -1 -1 0]", "shear on (1 0 -1 0) along [-1 2 -1 0]"], "about": "The ideal strength is the first peak of the true stress against the engineering strain, along a path that keeps the cell's periodicity and the symmetry that the load leaves. It is an upper bound for a crystal with no defects, and real ones usually fail far below it. Each functional followed its own path in VASP 6.6.1 (a patched build), but any value of HSE06's is an estimate from a single point. On the cases calculated so far, the main method missed its check against published measurements, most of them taken from abstracts or at second hand: a crystal's lowest limit in shear differed from the stress at an indenter's first pop-in by 38% (1.9 GPa) at the median of 22 crystals, and was the higher in 12, and the order was right in 83% of the pairs whose measurements differ by over 30%."}], "members": [{"member": "tension along [0 0 0 1]", "r2SCAN": 16.9, "PBEsol": 17.5, "RPBE": 13.1}, {"member": "tension along [1 0 -1 0]", "r2SCAN": 20.3, "PBEsol": 20.6, "RPBE": 15.7}, {"member": "tension along [2 -1 -1 0]", "r2SCAN": 19.1, "PBEsol": 20.0, "RPBE": 25.0}, {"member": "shear on (0 0 0 1) along [1 -1 0 0]", "r2SCAN": 28.0, "PBEsol": 28.0, "RPBE": 31.5}, {"member": "shear on (0 0 0 1) along [2 -1 -1 0]", "r2SCAN": 28.0, "PBEsol": 28.0, "RPBE": 31.5}, {"member": "shear on (1 0 -1 0) along [-1 2 -1 0]", "r2SCAN": 26.3, "PBEsol": 24.5, "RPBE": 29.8}], "agreement": {"margin": 2.0, "all methods": {"on_each_member's_sign": {"agree": 6, "disagree": 0}, "on_each_pair's_order": {"agree": 11, "disagree": 0, "too_close_to_tell": 4}}, "PBEsol against r2SCAN": {"on_each_member's_sign": {"agree": 6, "disagree": 0}, "on_each_pair's_order": {"agree": 11, "disagree": 0, "too_close_to_tell": 4}, "mean_difference": 0.0, "mean_absolute_difference_as_percent_of_the_mean_size": 2.6, "mean_absolute_difference_in_changes_between_members_as_percent_of_their_mean_size": 17.7}, "RPBE against r2SCAN": {"on_each_member's_sign": {"agree": 6, "disagree": 0}, "on_each_pair's_order": {"agree": 11, "disagree": 0, "too_close_to_tell": 4}, "mean_difference": 1.33, "mean_absolute_difference_as_percent_of_the_mean_size": 17.9, "mean_absolute_difference_in_changes_between_members_as_percent_of_their_mean_size": 84.4}}}]}